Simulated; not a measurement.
{"material": "F-43m GaP(110) on Pna2₁ MgGeN₂(010)", "family": "junctions of semiconductors and insulators", "design": {"substrate": "MgGeN2", "film": "GaP", "fit": 1}, "method": "One abrupt interface between two stoichiometric slabs in vacuum, at 0 K, with the film strained to the substrate. Indices are on the axes of each space group's standard setting. Each crystal was relaxed beforehand in r²SCAN+rVV10 in VASP. The learned potential PET-MAD ranked its faces and endings, and with D3 chose the arrangement, and but for magnetic metals and some other magnets set the film's thinning and inner displacements and each slab's far face, which DFT holds as they are. r²SCAN+rVV10 in our DFT code (PAW, 480 eV, dipole correction) relaxed up to 6 Å on each side of the interface, and the same atoms of each slab alone, for up to three pairs of endings. The values are those of the pair with the highest work of separation less the cost of its two cuts, which is the potential's less what the bare slabs gain in DFT. Band edges are those of the unstrained bulk crystals in HSE06, plus any spin–orbit shift from r²SCAN in VASP, lined up by the atoms' potentials in each slab's middle, and followed to the interface along any field there.", "check_against_measurements": {"summary": "The valence offsets were compared with published measurements on 103 pairs, whatever face was measured, and the conduction offsets on 40, many of them derived from measured gaps. They were 0.91 and 0.93 eV off (root mean square). Half of the valence offsets were within 0.38 eV, but 19 missed by over 1 eV, and the worst by 3.9 eV. Sorted afterwards, those with a face that is said to be made neutral by a partly filled plane, or with a warning of a field, did no better than predicting no change, and those with a gap of over 6 eV were about 1.2 eV off. The work and the dipole are unchecked. About a fifth of the library was added after this comparison: most of its magnets, ordered alloys and semimetals, every crystal of over 24 atoms, and those with Pr, Nd or a noble gas.", "properties": {"valence offset": {"bar": "missed, with a mean error in a change of 0.92 eV, against a bar of 0.35 and 1.76 for predicting no change", "least_change_taken_as_resolved": "0.95 eV"}, "conduction offset": {"bar": "missed, with a mean error in a change of 0.70 eV, against a bar of 0.35 and 1.42 for predicting no change", "least_change_taken_as_resolved": "0.95 eV"}}}, "known_limit": "Our DFT code often warns that a k-mesh, which is shifted off Γ, lacks the crystal's symmetry. For 107 bulk crystals with that warning, the HSE06 gaps were within 0.1 eV of VASP's. Its effect on the slabs is untested.", "warnings": ["Nothing tests how far the two crystals would react in time, or whether this interface could be grown. Other faces, endings or oxygen contents can give very different values."], "substrate": {"formula": "MgGeN2", "space_group": "Pna2_1", "lattice_lengths_A": [5.491, 6.593, 5.162], "face": "(010)", "cells_in_the_ending": 1, "outer_planes_before_relaxing": "MgGeN₂, MgGeN₂ at 1.8 Å", "on_the_relaxed_bare_face": "each element's outermost atom lies at a depth of 0.0 Å for N, 0.2 Å for Mg and 0.4 Å for Ge", "hse06_gap_eV": 4.17, "r2scan_rvv10_gap_without_spin_orbit_coupling_eV": 3.33, "spin_orbit_coupling_included": true, "bare_ionisation_energy_eV": 6.53, "bare_electron_affinity_eV": 2.37}, "film": {"formula": "GaP", "space_group": "F-43m", "lattice_lengths_A": [5.434, 5.434, 5.434], "face": "(110)", "cells_in_the_ending": 1, "outer_planes_before_relaxing": "GaP, GaP at 1.9 Å", "on_the_relaxed_bare_face": "each element's outermost atom lies at a depth of 0.0 Å for P and 0.6 Å for Ga", "note": "The lattice lengths are the unstrained crystal's, and the bare levels the strained film's.", "hse06_gap_eV": 2.21, "r2scan_rvv10_gap_without_spin_orbit_coupling_eV": 1.79, "spin_orbit_coupling_included": true, "bare_ionisation_energy_eV": 5.77, "bare_electron_affinity_eV": 3.55}, "fit": "4 cells of GaP(110) on 3 of MgGeN₂(010), with [001] along [100], in 85.0 Å² and 224 atoms; the film is strained by +1.0% and +0.7% in the plane and −0.4% along its normal", "values": {"valence_offset_eV": 1.58, "conduction_offset_eV": -0.37, "work_of_separation_J_per_m2": 1.54, "shortest_distance_across_A": 1.73, "interface_dipole_eV": 0.81, "alignment": "straddling (type I), with the lower conduction edge in GaP and the higher valence edge in GaP"}, "standard_errors": {}, "definitions": {"valence_offset_eV": "The film's valence edge less the substrate's.", "conduction_offset_eV": "The film's conduction edge less the substrate's.", "work_of_separation_J_per_m2": "The energy to part the interface into two relaxed slabs, with the film still strained.", "shortest_distance_across_A": "The shortest distance between an atom of the substrate and one of the film.", "interface_dipole_eV": "How far joining raises the film's levels against the substrate's, from where a common vacuum level puts them."}, "search": ["the learned potential PET-MAD, with D3's dispersion, relaxed 32 placings of 2 pairs of endings, and has a work of separation of 1.53 J/m² for this one", "MgGeN₂ ends, before relaxing and in one cell of its face, in MgGeN₂, MgGeN₂ at 1.8 Å", "GaP ends, before relaxing and in one cell of its face, in GaP, GaP at 1.9 Å"], "other_endings": ["in the same DFT with MgGeN₂ ending in another arrangement of the same planes, which ranks 0.31 J/m² behind: valence offset +1.80 eV, conduction offset −0.16 eV, dipole +1.06 eV and work of separation 1.34 J/m², with a bare ionisation energy of 6.50 eV for MgGeN₂ and P–N nearest across (its joined cell's furthest atom, of Ga, moved 1.25 Å; less sure, for a rearranged joined cell)"], "bonding": "shortest distance across 1.73 Å (P–N, the film's atom first); contacts within 1.17 times their covalent radii and 0.7 Å of both atoms' shortest: P–N 3.5 per nm² at 1.73–1.78 Å, Ga–N 2.4 per nm² at 2.00–2.06 Å, Ga–Ge 3.5 per nm² at 2.38–2.52 Å, P–Mg 1.2 per nm² at 2.40 Å", "structure": {"cell_A": [[0.0, 5.491, 0.0], [-15.485, 0.0, 0.0], [0.0, 0.0, 50.4]], "symbols": "N Ge Mg N N Mg Ge N N Ge Mg N N Mg Ge N N Ge Mg N N Mg Ge N N Ge Mg N N Mg Ge N N Ge Mg N N Mg Ge N N Ge Mg N N Mg Ge N N Ge Mg N N Mg Ge N N Ge Mg N N Mg Ge N N Ge Mg N N Mg Ge N N Ge Mg N N Mg Ge N N Ge Mg N N Mg Ge N N Ge Mg N N Mg Ge N N Ge Mg N N Mg Ge N N Ge Mg N N Mg Ge N N Ge Mg N N Mg Ge N N Ge Mg N N Mg Ge N N Ge Mg N N Mg Ge N N Ge Mg N N Mg Ge N Ga P Ga P Ga P Ga P Ga P Ga P Ga P Ga P Ga P Ga P Ga P Ga P Ga P Ga P Ga P Ga P Ga P Ga P Ga P Ga P Ga P Ga P Ga P Ga P Ga P Ga P Ga P Ga P Ga P Ga P Ga P Ga P Ga P Ga P Ga P Ga P Ga P Ga P Ga P Ga P", "substrate_atoms": 144, "positions_from_the_learned_potential_A": [[-7.24, 2.25, 6.51], [-7.86, 0.68, 6.94], [-5.24, 2.25, 6.67], [-9.62, 0.36, 6.78], [-7.04, 5.14, 8.19], [-7.75, 3.25, 8.24], [-5.18, 5.09, 8.29], [-9.85, 3.3, 8.4], [-9.84, 0.56, 9.82], [-5.21, 2.35, 9.93], [-7.74, 0.47, 9.99], [-7.06, 2.43, 10.05], [-9.64, 3.08, 11.47], [-5.16, 5.02, 11.57], [-7.78, 3.15, 11.59], [-7.25, 4.94, 11.71], [-7.25, 2.2, 13.11], [-7.78, 0.4, 13.23], [-5.16, 2.28, 13.24], [-9.64, 0.33, 13.35], [-7.06, 5.16, 14.76], [-7.74, 3.21, 14.87], [-5.2, 5.09, 14.89], [-9.84, 3.3, 15.0], [-9.84, 0.55, 16.41], [-5.2, 2.34, 16.52], [-7.74, 0.47, 16.54], [-7.06, 2.42, 16.65], [-9.64, 3.08, 18.06], [-5.16, 5.02, 18.17], [-7.78, 3.15, 18.18], [-7.25, 4.94, 18.3], [-7.25, 2.2, 19.7], [-7.78, 0.4, 19.82], [-5.16, 2.28, 19.84], [-9.64, 0.33, 19.94], [-7.06, 5.19, 21.36], [-7.71, 3.23, 21.45], [-5.2, 5.11, 21.47], [-9.8, 3.3, 21.6], [-9.88, 0.54, 22.97], [-5.2, 2.4, 23.09], [-7.8, 0.51, 23.11], [-7.08, 2.46, 23.24], [-9.7, 2.95, 24.72], [-5.39, 5.03, 24.67], [-7.76, 3.07, 24.86], [-7.57, 4.96, 24.94], [-2.08, 2.25, 6.51], [-2.7, 0.68, 6.94], [-0.08, 2.25, 6.67], [-4.45, 0.36, 6.78], [-1.88, 5.14, 8.19], [-2.59, 3.25, 8.24], [-0.02, 5.09, 8.29], [-4.69, 3.3, 8.4], [-4.67, 0.56, 9.82], [-0.05, 2.35, 9.93], [-2.58, 0.47, 9.99], [-1.9, 2.43, 10.05], [-4.48, 3.08, 11.47], [-0.0, 5.02, 11.57], [-2.62, 3.15, 11.59], [-2.09, 4.94, 11.71], [-2.09, 2.2, 13.11], [-2.62, 0.4, 13.23], [-0.0, 2.28, 13.24], [-4.48, 0.33, 13.35], [-1.9, 5.16, 14.76], [-2.58, 3.21, 14.87], [-0.04, 5.09, 14.89], [-4.67, 3.3, 15.0], [-4.67, 0.55, 16.41], [-0.04, 2.34, 16.52], [-2.58, 0.47, 16.54], [-1.9, 2.42, 16.65], [-4.48, 3.08, 18.06], [-0.0, 5.02, 18.17], [-2.62, 3.15, 18.18], [-2.09, 4.94, 18.3], [-2.09, 2.2, 19.7], [-2.62, 0.4, 19.82], [-0.0, 2.28, 19.84], [-4.47, 0.34, 19.94], [-1.91, 5.17, 21.39], [-2.59, 3.19, 21.5], [-0.06, 5.06, 21.48], [-4.7, 3.32, 21.54], [-4.7, 0.59, 23.0], [-0.01, 2.25, 23.16], [-2.59, 0.45, 23.25], [-1.85, 2.4, 23.31], [-4.42, 3.32, 24.43], [-15.2, 4.79, 24.6], [-2.65, 3.18, 24.84], [-1.76, 4.92, 24.98], [-12.4, 2.25, 6.51], [-13.03, 0.68, 6.94], [-10.4, 2.25, 6.67], [-14.78, 0.36, 6.78], [-12.2, 5.14, 8.19], [-12.92, 3.25, 8.24], [-10.34, 5.09, 8.29], [-15.01, 3.3, 8.4], [-15.0, 0.56, 9.82], [-10.37, 2.35, 9.93], [-12.9, 0.47, 9.99], [-12.23, 2.43, 10.05], [-14.8, 3.08, 11.47], [-10.32, 5.02, 11.57], [-12.94, 3.15, 11.59], [-12.42, 4.94, 11.71], [-12.42, 2.2, 13.11], [-12.94, 0.4, 13.23], [-10.32, 2.28, 13.24], [-14.8, 0.33, 13.35], [-12.22, 5.16, 14.76], [-12.9, 3.21, 14.87], [-10.36, 5.09, 14.89], [-15.0, 3.3, 15.0], [-15.0, 0.55, 16.41], [-10.36, 2.34, 16.52], [-12.9, 0.47, 16.54], [-12.22, 2.42, 16.65], [-14.8, 3.08, 18.06], [-10.32, 5.02, 18.17], [-12.94, 3.15, 18.18], [-12.42, 4.94, 18.3], [-12.42, 2.2, 19.7], [-12.94, 0.4, 19.82], [-10.32, 2.28, 19.84], [-14.8, 0.31, 19.96], [-12.21, 5.15, 21.33], [-12.92, 3.23, 21.44], [-10.36, 5.07, 21.44], [-15.0, 3.27, 21.66], [-14.93, 0.5, 22.97], [-10.36, 2.32, 23.07], [-12.86, 0.53, 23.05], [-12.19, 2.47, 23.18], [-14.63, 2.83, 24.78], [-10.3, 4.98, 24.7], [-12.71, 3.1, 24.85], [-12.5, 5.02, 24.83], [-8.72, 4.08, 43.3], [-6.79, 2.95, 43.89], [-6.78, 1.72, 41.86], [-8.72, 0.36, 41.78], [-8.72, 4.45, 39.86], [-6.78, 3.07, 39.9], [-6.78, 1.72, 37.97], [-8.72, 0.35, 37.97], [-8.72, 4.46, 36.06], [-6.78, 3.1, 36.06], [-6.78, 1.72, 34.14], [-8.72, 0.35, 34.14], [-8.72, 4.46, 32.23], [-6.78, 3.1, 32.23], [-6.79, 1.69, 30.38], [-8.75, 0.35, 30.27], [-8.67, 4.45, 28.35], [-6.76, 3.18, 28.6], [-6.78, 1.86, 26.74], [-8.42, 0.17, 26.31], [-12.6, 4.08, 43.3], [-10.66, 2.95, 43.89], [-10.65, 1.72, 41.86], [-12.59, 0.36, 41.78], [-12.59, 4.45, 39.86], [-10.65, 3.07, 39.9], [-10.65, 1.72, 37.97], [-12.59, 0.35, 37.97], [-12.59, 4.46, 36.06], [-10.65, 3.1, 36.06], [-10.65, 1.72, 34.14], [-12.59, 0.35, 34.14], [-12.59, 4.46, 32.23], [-10.65, 3.1, 32.23], [-10.67, 1.71, 30.28], [-12.59, 0.3, 30.22], [-12.59, 4.4, 28.26], [-10.62, 3.09, 28.32], [-10.79, 2.08, 26.22], [-12.62, 0.33, 26.34], [-0.98, 4.08, 43.3], [-14.53, 2.95, 43.89], [-14.52, 1.72, 41.86], [-0.98, 0.36, 41.78], [-0.97, 4.45, 39.86], [-14.53, 3.07, 39.9], [-14.52, 1.72, 37.97], [-0.98, 0.35, 37.97], [-0.98, 4.46, 36.06], [-14.52, 3.1, 36.06], [-14.52, 1.72, 34.14], [-0.98, 0.35, 34.14], [-0.98, 4.46, 32.23], [-14.52, 3.1, 32.23], [-14.5, 1.71, 30.3], [-0.94, 0.36, 30.29], [-0.97, 4.41, 28.42], [-14.55, 3.01, 28.3], [-14.73, 1.65, 26.37], [-1.3, 0.2, 26.44], [-4.85, 4.08, 43.3], [-2.92, 2.95, 43.89], [-2.91, 1.72, 41.86], [-4.85, 0.36, 41.78], [-4.85, 4.45, 39.86], [-2.91, 3.07, 39.9], [-2.91, 1.72, 37.97], [-4.85, 0.35, 37.97], [-4.85, 4.46, 36.06], [-2.91, 3.1, 36.06], [-2.91, 1.72, 34.14], [-4.85, 0.35, 34.14], [-4.85, 4.46, 32.23], [-2.91, 3.1, 32.23], [-2.9, 1.7, 30.39], [-4.85, 0.39, 30.41], [-4.86, 4.57, 28.49], [-2.93, 3.2, 28.62], [-2.91, 1.85, 26.8], [-4.83, 0.6, 26.74]], "relaxed_positions_A": [[-7.24, 2.25, 6.51], [-7.86, 0.68, 6.94], [-5.24, 2.25, 6.67], [-9.62, 0.36, 6.78], [-7.04, 5.14, 8.19], [-7.75, 3.25, 8.24], [-5.18, 5.09, 8.29], [-9.85, 3.3, 8.4], [-9.84, 0.56, 9.82], [-5.21, 2.35, 9.93], [-7.74, 0.47, 9.99], [-7.06, 2.43, 10.05], [-9.64, 3.08, 11.47], [-5.16, 5.02, 11.57], [-7.78, 3.15, 11.59], [-7.25, 4.94, 11.71], [-7.25, 2.2, 13.11], [-7.78, 0.4, 13.23], [-5.16, 2.28, 13.24], [-9.64, 0.33, 13.35], [-7.06, 5.16, 14.76], [-7.74, 3.21, 14.87], [-5.2, 5.09, 14.89], [-9.84, 3.3, 15.0], [-9.84, 0.55, 16.41], [-5.2, 2.34, 16.52], [-7.74, 0.47, 16.54], [-7.06, 2.42, 16.65], [-9.64, 3.08, 18.06], [-5.16, 5.02, 18.17], [-7.78, 3.15, 18.18], [-7.25, 4.94, 18.3], [-7.25, 2.2, 19.7], [-7.78, 0.4, 19.82], [-5.16, 2.28, 19.84], [-9.64, 0.33, 19.94], [-7.06, 5.19, 21.36], [-7.7, 3.23, 21.45], [-5.19, 5.11, 21.47], [-9.8, 3.3, 21.6], [-9.87, 0.53, 22.98], [-5.2, 2.39, 23.09], [-7.79, 0.5, 23.12], [-7.08, 2.45, 23.24], [-9.71, 2.94, 24.74], [-5.38, 5.03, 24.69], [-7.76, 3.06, 24.87], [-7.55, 4.94, 24.95], [-2.08, 2.25, 6.51], [-2.7, 0.68, 6.94], [-0.08, 2.25, 6.67], [-4.45, 0.36, 6.78], [-1.88, 5.14, 8.19], [-2.59, 3.25, 8.24], [-0.02, 5.09, 8.29], [-4.69, 3.3, 8.4], [-4.67, 0.56, 9.82], [-0.05, 2.35, 9.93], [-2.58, 0.47, 9.99], [-1.9, 2.43, 10.05], [-4.48, 3.08, 11.47], [-0.0, 5.02, 11.57], [-2.62, 3.15, 11.59], [-2.09, 4.94, 11.71], [-2.09, 2.2, 13.11], [-2.62, 0.4, 13.23], [-0.0, 2.28, 13.24], [-4.48, 0.33, 13.35], [-1.9, 5.16, 14.76], [-2.58, 3.21, 14.87], [-0.04, 5.09, 14.89], [-4.67, 3.3, 15.0], [-4.67, 0.55, 16.41], [-0.04, 2.34, 16.52], [-2.58, 0.47, 16.54], [-1.9, 2.42, 16.65], [-4.48, 3.08, 18.06], [-0.0, 5.02, 18.17], [-2.62, 3.15, 18.18], [-2.09, 4.94, 18.3], [-2.09, 2.2, 19.7], [-2.62, 0.4, 19.82], [-0.0, 2.28, 19.84], [-4.47, 0.34, 19.93], [-1.91, 5.17, 21.39], [-2.59, 3.19, 21.51], [-0.06, 5.06, 21.48], [-4.7, 3.31, 21.53], [-4.7, 0.59, 23.0], [-0.02, 2.25, 23.17], [-2.59, 0.45, 23.27], [-1.85, 2.41, 23.31], [-4.43, 3.32, 24.43], [-15.2, 4.8, 24.62], [-2.65, 3.18, 24.85], [-1.76, 4.92, 24.99], [-12.4, 2.25, 6.51], [-13.03, 0.68, 6.94], [-10.4, 2.25, 6.67], [-14.78, 0.36, 6.78], [-12.2, 5.14, 8.19], [-12.92, 3.25, 8.24], [-10.34, 5.09, 8.29], [-15.01, 3.3, 8.4], [-15.0, 0.56, 9.82], [-10.37, 2.35, 9.93], [-12.9, 0.47, 9.99], [-12.23, 2.43, 10.05], [-14.8, 3.08, 11.47], [-10.32, 5.02, 11.57], [-12.94, 3.15, 11.59], [-12.42, 4.94, 11.71], [-12.42, 2.2, 13.11], [-12.94, 0.4, 13.23], [-10.32, 2.28, 13.24], [-14.8, 0.33, 13.35], [-12.22, 5.16, 14.76], [-12.9, 3.21, 14.87], [-10.36, 5.09, 14.89], [-15.0, 3.3, 15.0], [-15.0, 0.55, 16.41], [-10.36, 2.34, 16.52], [-12.9, 0.47, 16.54], [-12.22, 2.42, 16.65], [-14.8, 3.08, 18.06], [-10.32, 5.02, 18.17], [-12.94, 3.15, 18.18], [-12.42, 4.94, 18.3], [-12.42, 2.2, 19.7], [-12.94, 0.4, 19.82], [-10.32, 2.28, 19.84], [-14.8, 0.31, 19.96], [-12.21, 5.15, 21.33], [-12.92, 3.23, 21.44], [-10.36, 5.07, 21.45], [-14.99, 3.27, 21.67], [-14.93, 0.5, 22.98], [-10.35, 2.32, 23.08], [-12.85, 0.53, 23.06], [-12.19, 2.47, 23.18], [-14.63, 2.84, 24.79], [-10.28, 4.98, 24.72], [-12.71, 3.12, 24.84], [-12.47, 5.03, 24.83], [-8.73, 4.07, 43.34], [-6.79, 2.94, 43.94], [-6.79, 1.7, 41.91], [-8.72, 0.34, 41.83], [-8.72, 4.44, 39.91], [-6.79, 3.06, 39.94], [-6.79, 1.7, 38.01], [-8.72, 0.34, 38.01], [-8.72, 4.45, 36.1], [-6.79, 3.08, 36.1], [-6.79, 1.7, 34.19], [-8.72, 0.34, 34.19], [-8.72, 4.45, 32.27], [-6.79, 3.08, 32.27], [-6.8, 1.69, 30.42], [-8.74, 0.34, 30.31], [-8.67, 4.45, 28.38], [-6.76, 3.16, 28.62], [-6.81, 1.84, 26.75], [-8.42, 0.15, 26.33], [-12.6, 4.07, 43.34], [-10.66, 2.94, 43.94], [-10.66, 1.7, 41.91], [-12.6, 0.34, 41.83], [-12.59, 4.44, 39.91], [-10.66, 3.06, 39.94], [-10.66, 1.7, 38.01], [-12.59, 0.34, 38.01], [-12.59, 4.45, 36.1], [-10.66, 3.08, 36.1], [-10.66, 1.7, 34.19], [-12.59, 0.34, 34.19], [-12.59, 4.45, 32.27], [-10.66, 3.08, 32.27], [-10.67, 1.69, 30.32], [-12.6, 0.29, 30.27], [-12.6, 4.39, 28.3], [-10.62, 3.08, 28.37], [-10.87, 2.13, 26.23], [-12.61, 0.33, 26.36], [-0.99, 4.07, 43.34], [-14.54, 2.94, 43.94], [-14.53, 1.7, 41.91], [-0.98, 0.34, 41.83], [-0.98, 4.44, 39.91], [-14.53, 3.06, 39.94], [-14.53, 1.7, 38.01], [-0.98, 0.34, 38.01], [-0.98, 4.45, 36.1], [-14.53, 3.08, 36.1], [-14.53, 1.7, 34.19], [-0.98, 0.34, 34.19], [-0.98, 4.45, 32.27], [-14.53, 3.08, 32.27], [-14.51, 1.69, 30.34], [-0.95, 0.35, 30.33], [-0.97, 4.41, 28.45], [-14.56, 2.99, 28.35], [-14.74, 1.64, 26.39], [-1.31, 0.2, 26.47], [-4.86, 4.07, 43.34], [-2.92, 2.94, 43.94], [-2.92, 1.7, 41.91], [-4.85, 0.34, 41.83], [-4.85, 4.44, 39.91], [-2.92, 3.06, 39.94], [-2.92, 1.7, 38.01], [-4.85, 0.34, 38.01], [-4.85, 4.45, 36.1], [-2.92, 3.08, 36.1], [-2.92, 1.7, 34.19], [-4.85, 0.34, 34.19], [-4.85, 4.45, 32.27], [-2.92, 3.08, 32.27], [-2.91, 1.68, 30.42], [-4.86, 0.37, 30.44], [-4.87, 4.56, 28.51], [-2.93, 3.19, 28.66], [-2.91, 1.86, 26.81], [-4.84, 0.6, 26.76]], "largest_force_eV_per_A": 0.03}, "run_times": ["structure search with the learned potential PET-MAD and D3 (224 atoms): 793 s on 16 vCPUs (AMD EPYC).", "r²SCAN+rVV10 potentials and edges of a bulk crystal in our DFT code, 2 runs (2 to 16 atoms): 3 to 9 s each on 16 vCPUs (AMD EPYC).", "HSE06 band edges of a bulk crystal in our DFT code, 2 runs (2 to 16 atoms): 8 to 14 s each on 16 vCPUs (AMD EPYC, Intel Xeon).", "r²SCAN+rVV10 relaxation of a slab in our DFT code, 5 runs (80 to 224 atoms): 63 to 1,600 s each on 16 vCPUs (AMD EPYC, Intel Xeon).", "r²SCAN+rVV10 single point of a slab in our DFT code, 5 runs (80 to 224 atoms): 56 to 521 s each on 16 vCPUs (Intel Xeon)."]}